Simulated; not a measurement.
{"series": "Pairs of a vacancy of O with a defect on a site of O in polar orthorhombic HfO2, at the charge +1", "what_changes": "the partner", "about": "These values are gathered from the members' own records, and the series may have further members that aren't given here. A pair of members is compared in the methods that have both. The methods disagree on it if two put it in opposite orders, each by more than any stated margin, and it's otherwise too close to tell if one is within that margin. Signs are counted likewise. A percentage is null where the mean size is within the margin. Agreement between methods doesn't show that they're right.", "quantities": [{"quantity": "the relaxation volume with the Fermi level tied to the conduction band's edge, in Å³", "methods_and_checks": ["Plane-wave PAW DFT, from supercells' stresses, with each method on its own lattice. Against measurements, and as a share of their mean size, HSE06 missed the volumes of 12 dopants in Si, Ge, GaAs and diamond by 20% on average, the pressure shifts of 16 levels in Si, Ge, GaAs and InP by 19%, and the traceless dipoles of 6 defects in Si and diamond by 26%, with every clear sign right. Most of those levels' shifts are largely the band's own. No other host was checked, and so no oxide or nitride."], "members": [{"member": "F on a site of O", "HSE06": 0.0, "DD-r²SCAN": 0.2, "r²SCAN": 0.1}, {"member": "N on a site of O", "HSE06": 2.7, "DD-r²SCAN": 3.3, "r²SCAN": 3.2}, {"member": "a vacancy of O", "HSE06": -1.3, "DD-r²SCAN": -0.8, "r²SCAN": -1.0}], "agreement": {"margin": 0.7, "all methods": {"on_each_member's_sign": {"agree": 2, "disagree": 0, "too_close_to_tell": 1}, "on_each_pair's_order": {"agree": 3, "disagree": 0}}, "DD-r²SCAN against HSE06": {"on_each_member's_sign": {"agree": 2, "disagree": 0, "too_close_to_tell": 1}, "on_each_pair's_order": {"agree": 3, "disagree": 0}, "mean_difference": 0.433, "mean_absolute_difference_as_percent_of_the_mean_size": 32.5, "mean_absolute_difference_in_changes_between_members_as_percent_of_their_mean_size": 10.0}, "r²SCAN against HSE06": {"on_each_member's_sign": {"agree": 2, "disagree": 0, "too_close_to_tell": 1}, "on_each_pair's_order": {"agree": 3, "disagree": 0}, "mean_difference": 0.3, "mean_absolute_difference_as_percent_of_the_mean_size": 22.5, "mean_absolute_difference_in_changes_between_members_as_percent_of_their_mean_size": 10.0}}}]}